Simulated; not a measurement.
{"material": "R3c BiFeO₃(11-20) on F-43m ZnS(110)", "family": "junctions of semiconductors and insulators", "design": {"substrate": "ZnS", "film": "BiFeO3", "fit": 1}, "method": "One abrupt interface between two stoichiometric slabs in vacuum, at 0 K, with the film strained to the substrate. Indices are on the axes of each space group's standard setting. Each crystal was relaxed beforehand in r²SCAN+rVV10 in VASP. The learned potential PET-MAD ranked its faces and endings, and with D3 chose the arrangement, and but for magnetic metals and some other magnets set the film's thinning and inner displacements and each slab's far face, which DFT holds as they are. r²SCAN+rVV10 in our DFT code (PAW, 480 eV, dipole correction) relaxed up to 6 Å on each side of the interface, and the same atoms of each slab alone, for up to three pairs of endings. The values are those of the pair with the highest work of separation less the cost of its two cuts, which is the potential's less what the bare slabs gain in DFT. Band edges are those of the unstrained bulk crystals in HSE06, plus any spin–orbit shift from r²SCAN in VASP, lined up by the atoms' potentials in each slab's middle, and followed to the interface along any field there.", "check_against_measurements": {"summary": "The valence offsets were compared with published measurements on 103 pairs, whatever face was measured, and the conduction offsets on 40, many of them derived from measured gaps. They were 0.91 and 0.93 eV off (root mean square). Half of the valence offsets were within 0.38 eV, but 19 missed by over 1 eV, and the worst by 3.9 eV. Sorted afterwards, those with a face that is said to be made neutral by a partly filled plane, or with a warning of a field, did no better than predicting no change, and those with a gap of over 6 eV were about 1.2 eV off. The work and the dipole are unchecked. About a fifth of the library was added after this comparison: most of its magnets, ordered alloys and semimetals, every crystal of over 24 atoms, and those with Pr, Nd or a noble gas.", "properties": {"valence offset": {"bar": "missed, with a mean error in a change of 0.92 eV, against a bar of 0.35 and 1.76 for predicting no change", "least_change_taken_as_resolved": "0.95 eV"}, "conduction offset": {"bar": "missed, with a mean error in a change of 0.70 eV, against a bar of 0.35 and 1.42 for predicting no change", "least_change_taken_as_resolved": "0.95 eV"}}}, "known_limit": "Our DFT code often warns that a k-mesh, which is shifted off Γ, lacks the crystal's symmetry. For 107 bulk crystals with that warning, the HSE06 gaps were within 0.1 eV of VASP's. Its effect on the slabs is untested.", "warnings": ["HSE06 can miss a magnet's gap by over 1 eV. It makes those of iron(III)'s and chromium(III)'s oxides too wide, and those of manganese(II)'s compounds too narrow.", "Nothing tests how far the two crystals would react in time, or whether this interface could be grown. Other faces, endings or oxygen contents can give very different values."], "caution": "Some of these results are doubtful; see the notes after them.", "substrate": {"formula": "ZnS", "space_group": "F-43m", "lattice_lengths_A": [5.37, 5.37, 5.37], "face": "(110)", "cells_in_the_ending": 1, "outer_planes_before_relaxing": "ZnS, ZnS at 1.9 Å", "on_the_relaxed_bare_face": "each element's outermost atom lies at a depth of 0.0 Å for S and 0.6 Å for Zn", "hse06_gap_eV": 3.4, "r2scan_rvv10_gap_without_spin_orbit_coupling_eV": 2.7, "spin_orbit_coupling_included": true, "bare_ionisation_energy_eV": 6.79, "bare_electron_affinity_eV": 3.39}, "film": {"formula": "BiFeO3", "space_group": "R3c", "lattice_lengths_A": [5.558, 5.558, 13.717], "face": "(11-20)", "cells_in_the_ending": 1, "outer_planes_before_relaxing": "O, O at 0.4 Å, O at 1.3 Å, Bi₂Fe₂ at 1.7 Å (the cut goes through a plane of O₂, and leaves it partly filled, with O)", "on_the_relaxed_bare_face": "each element's outermost atom lies at a depth of 0.0 Å for O, 0.9 Å for Bi and 1.1 Å for Fe", "space_group_note": "The group is that without the spins. The cell was relaxed in a magnetic order of lower symmetry.", "note": "The lattice lengths are the unstrained crystal's, and the bare levels the strained film's.", "hse06_gap_eV": 3.38, "r2scan_rvv10_gap_without_spin_orbit_coupling_eV": 1.89, "spin_orbit_coupling_included": false, "bare_ionisation_energy_eV": 7.17, "bare_electron_affinity_eV": 3.79}, "fit": "1 cell of BiFeO₃(11-20) on 2 of ZnS(110), with [1-10-1] along [001], in 40.8 Å² and 110 atoms; the film is strained by −3.4% and −4.1% in the plane and +2.6% along its normal", "values": {"valence_offset_eV": -0.87, "conduction_offset_eV": -0.89, "work_of_separation_J_per_m2": 1.04, "shortest_distance_across_A": 1.98, "interface_dipole_eV": -0.49, "alignment": "staggered (type II), with the lower conduction edge in BiFeO₃ and the higher valence edge in ZnS"}, "standard_errors": {}, "definitions": {"valence_offset_eV": "The film's valence edge less the substrate's.", "conduction_offset_eV": "The film's conduction edge less the substrate's.", "work_of_separation_J_per_m2": "The energy to part the interface into two relaxed slabs, with the film still strained.", "shortest_distance_across_A": "The shortest distance between an atom of the substrate and one of the film.", "interface_dipole_eV": "How far joining raises the film's levels against the substrate's, from where a common vacuum level puts them."}, "search": ["the learned potential PET-MAD, with D3's dispersion, relaxed 48 placings of 3 pairs of endings, and has a work of separation of 1.15 J/m² for this one", "ZnS ends, before relaxing and in one cell of its face, in ZnS, ZnS at 1.9 Å", "BiFeO₃ ends, before relaxing and in one cell of its face, in O, O at 0.4 Å, O at 1.3 Å, Bi₂Fe₂ at 1.7 Å (the cut goes through a plane of O₂, and leaves it partly filled, with O)", "the potential has no spin, and was given Ga in place of Fe"], "other_endings": ["in the same DFT with BiFeO₃ ending in O, O at 0.4 Å, O at 1.1 Å, Bi₂Fe₂ at 1.5 Å (the cut goes through a plane of O₃, and leaves it partly filled, with O), which ranks 0.13 J/m² behind: valence offset −0.78 eV, conduction offset −0.80 eV, dipole −0.58 eV and work of separation 1.07 J/m², with a bare ionisation energy of 7.00 eV for BiFeO₃ and O–Zn nearest across (its joined cell's furthest atom, of Zn, moved 0.36 Å)", "in the same DFT with BiFeO₃ ending in O₂, O at 0.9 Å, Bi₂Fe₂ at 1.3 Å, O at 1.7 Å (the cut goes through a plane of O₃, and leaves it partly filled, with O₂), which ranks 0.45 J/m² behind: valence offset −0.97 eV, conduction offset −1.00 eV, dipole −0.77 eV and work of separation 0.63 J/m², with a bare ionisation energy of 7.00 eV for BiFeO₃ and O–Zn nearest across (its joined cell's furthest atom, of O, moved 0.67 Å)"], "bonding": "shortest distance across 1.98 Å (O–Zn, the film's atom first); contacts within 1.17 times their covalent radii and 0.7 Å of both atoms' shortest: O–Zn 4.9 per nm² at 1.98–2.01 Å, Bi–S 4.9 per nm² at 2.86–2.88 Å", "magnetism": ["bulk BiFeO₃ is antiferromagnetic, with 4.0 µB on Fe, which came lowest from 6 collinear starts in VASP's r²SCAN before it was relaxed, by 89 meV for each magnetic atom; longer and non-collinear orders weren't tried, and the real crystal's may differ", "in our DFT code's spheres, which differ from VASP's, its magnetic atoms nearest the interface have 3.6 µB on Fe, against 3.6 µB on Fe at the bare face; inside the slab they have 3.7 µB on Fe", "BiFeO₃'s cells are counted as magnetic ones, and its slab's moments needn't cancel", "BiFeO₃'s edges leave out spin–orbit coupling", "with spins started as in the bulk, the joined cell has 0.0 µB, and its parts 0.0"], "moments_of_the_structures_atoms_bohr_magnetons": [0.0, 0.0, -0.0, 0.0, 0.0, -0.0, 0.0, 0.0, 0.0, 0.0, -0.0, 0.0, 0.0, -0.0, -0.0, 0.0, 0.0, -0.0, -0.0, 0.0, 0.0, -0.0, 0.0, -0.0, 0.0, 0.0, -0.0, 0.0, 0.0, -0.0, 0.0, 0.0, 0.0, 0.0, 0.0, 0.0, 0.0, 0.0, 0.0, 0.0, 0.14, -0.16, -0.01, -0.0, -0.0, 3.61, -3.55, 0.04, 0.03, 0.09, -0.04, -0.07, -0.03, -0.0, 0.0, 3.69, -3.71, 0.03, 0.06, 0.06, -0.07, -0.04, -0.04, -0.0, 0.0, 3.68, -3.68, 0.04, 0.04, 0.06, -0.06, -0.05, -0.04, -0.0, 0.0, 3.68, -3.68, 0.04, 0.05, 0.06, -0.06, -0.04, -0.04, -0.0, 0.0, 3.69, -3.68, 0.04, 0.03, 0.07, -0.07, -0.07, -0.03, -0.0, 0.0, 3.66, -3.7, 0.03, 0.1, 0.01, -0.11, -0.0, 0.0, -0.0, 0.0, 3.61, -3.56, 0.03, 0.11, -0.11], "structure": {"cell_A": [[0.0, 5.37, 0.0], [-7.595, 0.0, 0.0], [0.0, 0.0, 51.2]], "symbols": "Zn S Zn S Zn S Zn S Zn S Zn S Zn S Zn S Zn S Zn S Zn S Zn S Zn S Zn S Zn S Zn S Zn S Zn S Zn S Zn S O O O Bi Bi Fe Fe O O O O O O Bi Bi Fe Fe O O O O O O Bi Bi Fe Fe O O O O O O Bi Bi Fe Fe O O O O O O Bi Bi Fe Fe O O O O O O Bi Bi Fe Fe O O O O O O Bi Bi Fe Fe O O O", "substrate_atoms": 40, "positions_from_the_learned_potential_A": [[-1.9, 3.07, 7.09], [-0.0, 4.12, 6.53], [-3.8, 5.37, 8.47], [-1.9, 1.34, 8.57], [-1.9, 2.7, 10.47], [-3.8, 4.05, 10.42], [-0.0, 5.37, 12.34], [-1.9, 1.34, 12.34], [-1.9, 2.69, 14.24], [-0.0, 4.03, 14.24], [-3.8, 0.0, 16.14], [-1.9, 1.34, 16.14], [-1.9, 2.69, 18.04], [-3.8, 4.03, 18.04], [-3.81, 0.0, 19.94], [-1.91, 1.34, 19.92], [-1.92, 2.68, 21.83], [-3.83, 4.01, 21.81], [-3.82, 0.0, 23.67], [-1.93, 1.37, 23.7], [-5.7, 3.07, 7.09], [-3.8, 4.12, 6.53], [-7.59, 5.37, 8.47], [-5.7, 1.34, 8.57], [-5.7, 2.7, 10.47], [-7.59, 4.05, 10.42], [-3.8, 5.37, 12.34], [-5.7, 1.34, 12.34], [-5.7, 2.69, 14.24], [-3.8, 4.03, 14.24], [0.0, 0.0, 16.14], [-5.7, 1.34, 16.14], [-5.7, 2.69, 18.04], [0.0, 4.03, 18.04], [-0.01, 0.0, 19.95], [-5.71, 1.35, 19.94], [-5.72, 2.66, 21.87], [-0.02, 4.02, 21.83], [-0.05, 5.35, 23.71], [-5.74, 1.38, 23.8], [-0.13, 3.74, 44.67], [-3.75, 3.93, 44.6], [-5.78, 0.42, 44.19], [-5.83, 2.59, 43.72], [-1.98, 3.02, 43.81], [-7.5, 5.24, 43.5], [-4.0, 5.35, 43.45], [-1.84, 5.17, 43.25], [-4.06, 1.63, 42.48], [-6.99, 4.05, 42.12], [-7.25, 1.42, 42.26], [-4.01, 4.37, 41.81], [-1.84, 2.96, 41.27], [-2.02, 5.17, 40.74], [-5.8, 5.18, 40.66], [-3.79, 2.65, 40.83], [-7.57, 2.66, 40.8], [-5.63, 2.89, 40.29], [-0.17, 4.33, 39.56], [-3.36, 1.39, 39.44], [-3.38, 4.08, 39.27], [-0.11, 1.67, 39.1], [-5.63, 0.24, 38.33], [-5.84, 2.48, 37.93], [-2.05, 2.48, 37.93], [-7.58, 5.37, 37.95], [-3.78, 5.37, 37.91], [-1.83, 0.24, 37.53], [-3.9, 1.67, 36.76], [-7.18, 4.08, 36.59], [-7.17, 1.39, 36.42], [-3.91, 4.35, 36.24], [-1.83, 2.92, 35.48], [-2.05, 5.17, 35.08], [-5.84, 5.17, 35.08], [-3.78, 2.68, 35.09], [-7.58, 2.68, 35.06], [-5.63, 2.92, 34.68], [-0.11, 4.35, 33.91], [-3.38, 1.39, 33.74], [-3.38, 4.08, 33.57], [-0.11, 1.67, 33.39], [-5.63, 0.24, 32.63], [-5.84, 2.48, 32.22], [-2.05, 2.48, 32.23], [-7.58, 5.37, 32.24], [-3.78, 5.37, 32.21], [-1.83, 0.24, 31.83], [-3.9, 1.67, 31.06], [-7.18, 4.05, 30.93], [-7.19, 1.36, 30.7], [-3.91, 4.3, 30.65], [-1.82, 2.9, 29.78], [-2.0, 5.13, 29.52], [-5.78, 5.13, 29.48], [-3.79, 2.66, 29.36], [-7.54, 2.66, 29.33], [-5.65, 2.96, 29.02], [-0.16, 4.43, 28.39], [-3.55, 1.58, 27.76], [-3.33, 4.11, 28.09], [-0.12, 1.83, 27.54], [-5.67, 5.26, 26.99], [-5.7, 3.1, 26.1], [-1.94, 2.51, 26.4], [-0.03, 0.04, 26.81], [-3.73, 5.34, 26.77], [-1.86, 0.32, 26.34], [-7.43, 4.18, 25.34], [-3.97, 4.2, 25.26]], "relaxed_positions_A": [[-1.9, 3.07, 7.09], [-0.0, 4.12, 6.53], [-3.8, 5.37, 8.47], [-1.9, 1.34, 8.57], [-1.9, 2.7, 10.47], [-3.8, 4.05, 10.42], [0.0, 5.37, 12.34], [-1.9, 1.34, 12.34], [-1.9, 2.69, 14.24], [0.0, 4.03, 14.24], [-3.8, 0.0, 16.14], [-1.9, 1.34, 16.14], [-1.9, 2.69, 18.04], [-3.8, 4.03, 18.04], [-3.82, 0.0, 19.93], [-1.91, 1.33, 19.92], [-1.92, 2.68, 21.82], [-3.83, 4.01, 21.8], [-3.82, -0.03, 23.68], [-1.93, 1.36, 23.7], [-5.7, 3.07, 7.09], [-3.8, 4.12, 6.53], [-7.59, 5.37, 8.47], [-5.7, 1.34, 8.57], [-5.7, 2.7, 10.47], [-7.59, 4.05, 10.42], [-3.8, 5.37, 12.34], [-5.7, 1.34, 12.34], [-5.7, 2.69, 14.24], [-3.8, 4.03, 14.24], [0.0, 0.0, 16.14], [-5.7, 1.34, 16.14], [-5.7, 2.69, 18.04], [0.0, 4.03, 18.04], [-0.01, -0.0, 19.94], [-5.71, 1.34, 19.94], [-5.72, 2.65, 21.87], [-0.02, 4.01, 21.82], [-0.05, 5.31, 23.72], [-5.74, 1.35, 23.8], [-0.14, 3.75, 44.73], [-3.76, 3.94, 44.66], [-5.79, 0.43, 44.25], [-5.84, 2.6, 43.78], [-1.99, 3.03, 43.87], [-7.5, 5.25, 43.56], [-4.0, 5.36, 43.51], [-1.85, 5.18, 43.31], [-4.07, 1.64, 42.54], [-6.99, 4.06, 42.18], [-7.26, 1.43, 42.32], [-4.02, 4.38, 41.87], [-1.85, 2.97, 41.33], [-2.03, 5.17, 40.8], [-5.81, 5.19, 40.72], [-3.79, 2.66, 40.89], [-7.57, 2.67, 40.86], [-5.63, 2.9, 40.35], [-0.18, 4.34, 39.62], [-3.37, 1.4, 39.5], [-3.38, 4.09, 39.33], [-0.11, 1.68, 39.16], [-5.64, 0.25, 38.39], [-5.85, 2.49, 37.99], [-2.05, 2.49, 37.99], [-7.59, 5.38, 38.01], [-3.79, 5.38, 37.97], [-1.84, 0.24, 37.59], [-3.91, 1.68, 36.82], [-7.18, 4.09, 36.65], [-7.18, 1.4, 36.48], [-3.91, 4.36, 36.3], [-1.84, 2.93, 35.54], [-2.05, 5.18, 35.14], [-5.85, 5.18, 35.14], [-3.79, 2.69, 35.15], [-7.59, 2.69, 35.12], [-5.64, 2.93, 34.74], [-0.11, 4.36, 33.97], [-3.38, 1.4, 33.8], [-3.38, 4.09, 33.63], [-0.11, 1.68, 33.45], [-5.64, 0.25, 32.69], [-5.85, 2.49, 32.28], [-2.05, 2.49, 32.29], [-7.59, 5.38, 32.3], [-3.79, 5.38, 32.27], [-1.84, 0.24, 31.89], [-3.91, 1.68, 31.12], [-7.13, 4.06, 30.96], [-7.16, 1.38, 30.74], [-3.95, 4.32, 30.67], [-1.82, 2.95, 29.86], [-2.01, 5.14, 29.55], [-5.77, 5.14, 29.49], [-3.8, 2.64, 29.36], [-7.54, 2.66, 29.33], [-5.64, 2.98, 29.01], [-0.18, 4.49, 28.42], [-3.52, 1.6, 27.77], [-3.31, 4.14, 28.09], [-0.14, 1.88, 27.53], [-5.67, 5.27, 26.97], [-5.7, 3.08, 26.08], [-1.93, 2.54, 26.33], [-0.02, 0.07, 26.8], [-3.72, 5.36, 26.76], [-1.85, 0.32, 26.31], [-7.45, 4.1, 25.32], [-3.96, 4.13, 25.24]], "largest_force_eV_per_A": 0.06}, "notes_on_the_results": {"warnings": ["BiFeO₃'s bare levels, and so the dipole, are those of its partly filled plane, and may be far from a real surface's. So may the line-up, where the crystals hardly bond."]}, "run_times": ["structure search with the learned potential PET-MAD and D3 (110 atoms): 487 s on 16 vCPUs (AMD EPYC).", "r²SCAN+rVV10 potentials and edges of a bulk crystal in our DFT code, 2 runs (2 to 10 atoms): 4 to 40 s each on 16 vCPUs (AMD EPYC).", "HSE06 band edges of a bulk crystal in our DFT code, 2 runs (2 to 10 atoms): 9 to 28 s each on 16 vCPUs (AMD EPYC, Intel Xeon).", "r²SCAN+rVV10 relaxation of a slab in our DFT code, 7 runs (40 to 110 atoms): 25 to 800 s each on 16 vCPUs (AMD EPYC, Intel Xeon).", "r²SCAN+rVV10 single point of a slab in our DFT code, 7 runs (40 to 110 atoms): 21 to 451 s each on 16 vCPUs (AMD EPYC, Intel Xeon)."]}